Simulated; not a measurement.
{"formula": "GaAsS4", "space_group": "P2_1/c", "property": "band gap", "method": {"name": "HSE06, without phonons or spin–orbit coupling, but for the values that name the coupling", "program": "dft", "known_error": "In our tests on 150 semiconductors to which it gave 1 to 4 eV, HSE06 missed the measured gap by 0.3 eV on average, and was up to about 1 eV too narrow in ionic ones."}, "notes": ["HSE06's band edges were sought on its k-mesh, at points where the ground state's bands lie at or near their edges, and where its own levels pointed to a narrower gap. So a place that symmetry doesn't fix is usually taken from those bands, and is only rough.", "Coordinates of k are in the reciprocal axes of the conventional cell."], "values": {"band_gap_eV": 2.79, "gap_type": "indirect, but nearly direct", "valence_top_at": "zone-boundary point k = (0.5, 0, 0)", "conduction_bottom_at": "near k = (0.05, 0, 0.19)", "least_direct_gap_eV": 2.82, "least_direct_gap_at": "near k = (0.09, 0, 0.1)", "band_gap_with_spin_orbit_eV": 2.79}, "structure": {"cell": {"a": 8.299, "b": 7.953, "c": 12.043, "beta": 133.14}, "sites": [["Ga", "4e", 0.1293, 0.0328, 0.3845], ["As", "4e", 0.1393, 0.2417, 0.6449], ["S", "4e", 0.2189, 0.7255, 0.9997], ["S", "4e", 0.2451, 0.011, 0.7772], ["S", "4e", 0.2504, 0.2284, 0.0261], ["S", "4e", 0.2807, 0.0297, 0.2825]], "relaxed_in": "r²SCAN+rVV10", "starting_structure": "a guess, made by putting other elements into another crystal's structure, and relaxing or resizing it with learned potentials"}, "ground_state": {"method": "r²SCAN+rVV10", "program": "dft", "energy_above_hull_meV_per_atom": 75, "band_gap_eV": 1.98, "magnetic_order": "none"}, "notes_on_the_results": {"notes": ["Spin–orbit coupling doesn't change the gap in r²SCAN on this structure, and so is taken not to change HSE06's."]}, "run_times": {"this_property": ["HSE06 single point with band energies (24 atoms, 3×3×3 k-mesh, bands at 9 k-points): 33 s on 32 vCPUs (AMD EPYC).", "r²SCAN single point (24 atoms, 3×3×3 k-mesh): 18 s on 4 vCPUs (AMD EPYC).", "r²SCAN single point (24 atoms, 72 k-points): 10 s on 16 vCPUs (AMD EPYC).", "r²SCAN single point with band energies, 3 runs (24 atoms, 3×3×3 k-mesh): from 9 s (bands at 10 k-points) to 18 s (bands at 54 k-points) on 16 vCPUs (AMD EPYC), summing to 42 s.", "r²SCAN+SOC single point with band energies (24 atoms, 3×3×3 k-mesh, with a search for the band edges over many further k-points): 27 s on 16 vCPUs (AMD EPYC).", "Together these used 40 vCPU-minutes.", "Of these, the runs added for a study of the band edges with spin–orbit coupling (methods run: r²SCAN, r²SCAN+SOC) used 22 vCPU-minutes.", "A calculation may also rest on runs that weren't added for it."]}}